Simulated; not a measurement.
{"formula": "Fr2AgAs", "space_group": "Cmcm", "property": "band gap", "method": {"name": "HSE06, without phonons or spin–orbit coupling, but for the values that name the coupling", "program": "dft", "known_error": "In our tests on 80 compounds of Cu or Ag, HSE06 missed the measured gap by 0.35 eV on average, and was usually too narrow."}, "notes": ["The change that spin–orbit coupling makes to the gap is from HSE06 made self-consistent with it.", "The remaining notes are on the crystal's structure and ground state.", "Nearly all the compounds of Fr from which the hull is built are copies of like elements' compounds, so a missing competing phase is likelier than usual."], "structure": {"cell": {"a": 11.349, "b": 8.088, "c": 6.539}, "sites": [["Fr", "8g", 0.1709, 0.3501, 0.25], ["Ag", "4a", 0, 0, 0], ["As", "4c", 0, 0.7606, 0.25]], "relaxed_in": "r²SCAN+rVV10", "starting_structure": "a guess, made by putting other elements into another crystal's structure, with its cell estimated from like compounds, by learned potentials and a fit to DFT's volumes"}, "values": {"band_gap_eV": 1.26, "gap_type": "direct", "valence_top_at": "Γ", "conduction_bottom_at": "Γ", "least_direct_gap_eV": 1.26, "band_gap_with_spin_orbit_eV": 1.27, "least_direct_gap_with_spin_orbit_eV": 1.27}, "ground_state": {"method": "r²SCAN+rVV10", "program": "dft", "energy_above_hull_meV_per_atom": 0, "band_gap_eV": 1.01, "band_gap_with_spin_orbit_eV": 1.03, "magnetic_order": "none"}, "run_times": {"this_property": ["HSE06 single point with band energies (8 atoms, 60 k-points, bands at 3 k-points): 22 s on 32 vCPUs (Intel Xeon).", "HSE06 single point (8 atoms, 3×3×3 k-mesh): 9 s on 16 vCPUs (Intel Xeon).", "HSE06+SOC single point (8 atoms, 3×3×3 k-mesh): 23 min on 32 vCPUs (Intel Xeon).", "Together these used 13 vCPU-hours."]}}